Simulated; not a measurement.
{"material": "P6₃/mmc Sm(0001) on Fm-3m KCl(100)", "family": "metals on semiconductors and insulators", "design": {"substrate": "KCl", "film": "Sm", "fit": 1}, "method": "One abrupt interface between two stoichiometric slabs in vacuum, at 0 K, with the film strained to the substrate. Indices are on the axes of each space group's standard setting. Each crystal was relaxed beforehand in r²SCAN+rVV10 in VASP. The learned potential PET-MAD ranked its faces and endings, and with D3 chose the arrangement, and but for magnetic metals and some other magnets set the film's thinning and inner displacements and each slab's far face, which DFT holds as they are. r²SCAN+rVV10 in our DFT code (PAW, 480 eV, dipole correction) relaxed up to 6 Å on each side of the interface, and the same atoms of each slab alone, for up to three pairs of endings. The values are those of the pair with the highest work of separation less the cost of its two cuts, which is the potential's less what the bare slabs gain in DFT. Band edges are those of the unstrained bulk crystals in HSE06, plus any spin–orbit shift from r²SCAN in VASP, lined up by the atoms' potentials in each slab's middle, and followed to the interface along any field there.", "check_against_measurements": {"summary": "The barriers were compared with published measurements on 249 pairs, whatever face was measured and with a pair's two barriers related by its measured gap, and were 0.45 eV off for electrons and 0.53 for holes (root mean square), with the largest misses on wide gaps. Their differences between two substrates under one metal beat predicting none, though for electrons only narrowly without the gaps of over 5 eV, but those between two metals on one substrate didn't: they were 0.44 eV off against 0.38, though 70% of those measured at 0.2 eV or more had the right sign. The works were compared with those of 62 pairs, mostly from liquid drops on ceramics or glass and then raised by 28% (the median by which the solid metals' calculated surface energies exceed their liquids' measured surface tensions), and were 0.76 J/m² too high on average, most of all on nitrides, SiC and diamond, and their differences were worse than predicting none (1.04 against 0.54 J/m²). The dipole is unchecked. Where two metals' barriers were calculated to differ by 0.65 eV or more, the measured difference was typically a third of that, so a ranking of metals is the calculation's, and may not hold in real contacts. The 25 electron barriers that were calculated at 0.6 eV or less, with 1.5 eV or more for holes, were 0.5 eV too low on average. About a fifth of the library was added after this comparison: most of its magnets, ordered alloys and semimetals, every crystal of over 24 atoms, and those with Pr, Nd or a noble gas. Eleven electron barriers with those metals, seven of them Cr's, were then 0.77 eV off, or 0.43 without Cr on BN, which was 2.2 eV too low. Three more were stopped unfinished.", "properties": {"electron barrier": {"bar": "missed, with an error in a change of substrate of 0.63 eV, against a bar of 0.40 and 1.31 for predicting no change", "least_change_taken_as_resolved": "0.65 eV"}, "hole barrier": {"bar": "missed, with an error in a change of substrate of 0.80 eV, against a bar of 0.40 and 1.71 for predicting no change", "least_change_taken_as_resolved": "0.8 eV"}}, "failed": {"a barrier's change between two metals on one substrate": "an error of 0.44 eV, against a bar of 0.40 and 0.38 for predicting no change", "work of separation": "an error in a change of 1.04 J/m², against a bar of 0.45 and 0.54 for predicting no change"}}, "known_limit": "Against measurements of liquid metals on crystals with a gap, this method's works of separation did worse than predicting no change. They are those of ideal, clean faces, and can be many times the measured ones, above all on diamond, SiC and nitrides. Where our DFT code holds a lanthanide's 4f shell in the core, it uses pslibrary's PAW files with an added f projector. That projector was set by agreement with VASP, so a repeat in VASP isn't wholly independent. Our DFT code often warns that a k-mesh, which is shifted off Γ, lacks the crystal's symmetry. For 107 bulk crystals with that warning, the HSE06 gaps were within 0.1 eV of VASP's. Its effect on the slabs is untested.", "warnings": ["The 4f electrons of Sm are held in the core, as for a trivalent atom, by pslibrary's PAW files with an added f projector that was set by agreement with VASP.", "Nothing tests how far the two crystals would react in time, or whether this interface could be grown. Other faces, endings or oxygen contents can give very different values."], "substrate": {"formula": "KCl", "space_group": "Fm-3m", "lattice_lengths_A": [6.24, 6.24, 6.24], "face": "(100)", "cells_in_the_ending": 1, "outer_planes_before_relaxing": "KCl, KCl at 3.1 Å", "on_the_relaxed_bare_face": "each element's outermost atom lies at a depth of 0.0 Å for Cl and 0.0 Å for K", "hse06_gap_eV": 6.59, "r2scan_rvv10_gap_without_spin_orbit_coupling_eV": 5.81, "spin_orbit_coupling_included": false, "bare_ionisation_energy_eV": 7.08, "bare_electron_affinity_eV": 0.49}, "film": {"formula": "Sm", "space_group": "P6_3/mmc", "lattice_lengths_A": [3.631, 3.631, 11.685], "face": "(0001)", "cells_in_the_ending": 1, "outer_planes_before_relaxing": "Sm, Sm at 2.9 Å", "note": "The lattice lengths are the unstrained crystal's, and the bare levels the strained film's.", "bare_work_function_eV": 3.34}, "fit": "5 cells of Sm(0001) on 3 of KCl(100), with [1-100] along [001], in 58.4 Å² and 56 atoms; the film is strained by +3.1% and −0.8% in the plane and −0.7% along its normal", "values": {"electron_barrier_eV": 1.01, "hole_barrier_eV": 5.59, "work_of_separation_J_per_m2": 0.44, "shortest_distance_across_A": 2.94, "interface_dipole_eV": 1.84}, "standard_errors": {}, "definitions": {"electron_barrier_eV": "The substrate's conduction edge less the Fermi level.", "hole_barrier_eV": "The Fermi level less the substrate's valence edge.", "work_of_separation_J_per_m2": "The energy to part the interface into two relaxed slabs, with the film still strained.", "shortest_distance_across_A": "The shortest distance between an atom of the substrate and one of the film.", "interface_dipole_eV": "How far joining raises the film's levels against the substrate's, from where a common vacuum level puts them."}, "search": ["the learned potential PET-MAD, with D3's dispersion, relaxed 32 placings, and has a work of separation of 0.41 J/m² for this one", "KCl ends, before relaxing and in one cell of its face, in KCl, KCl at 3.1 Å", "Sm ends, before relaxing and in one cell of its face, in Sm, Sm at 2.9 Å", "the potential has no spin, and was given Y in place of Sm"], "other_endings": [], "bonding": "shortest distance across 2.94 Å (Sm–Cl, the film's atom first); contacts within 1.17 times their covalent radii and 0.7 Å of both atoms' shortest: Sm–Cl 5.1 per nm² at 2.94–3.16 Å, Sm–K 3.4 per nm² at 3.81–3.82 Å", "structure": {"cell_A": [[4.413, 4.413, 0.0], [-8.825, 4.413, 0.0], [0.0, 0.0, 40.32]], "symbols": "K Cl K Cl K Cl K Cl K Cl K Cl K Cl K Cl K Cl K Cl K Cl K Cl K Cl K Cl K Cl K Cl K Cl K Cl Sm Sm Sm Sm Sm Sm Sm Sm Sm Sm Sm Sm Sm Sm Sm Sm Sm Sm Sm Sm", "substrate_atoms": 36, "positions_from_the_learned_potential_A": [[-2.21, 6.62, 6.53], [-4.42, 4.41, 6.5], [-4.41, 4.42, 9.62], [-2.2, 6.62, 9.62], [-2.21, 6.62, 12.74], [-4.41, 4.41, 12.74], [-4.41, 4.41, 15.86], [-2.21, 6.62, 15.86], [-2.21, 6.61, 18.92], [-4.42, 4.4, 18.96], [-4.39, 4.4, 21.93], [-2.19, 6.6, 22.22], [2.21, 2.21, 6.53], [-0.0, 0.0, 6.5], [-8.82, 4.42, 9.62], [2.21, 2.21, 9.62], [2.21, 2.21, 12.74], [-0.0, 0.0, 12.74], [0.0, 0.0, 15.86], [2.21, 2.21, 15.86], [-6.62, 6.61, 18.93], [4.4, 4.41, 19.07], [-8.82, 4.41, 22.1], [-6.51, 6.51, 22.38], [-2.21, 2.21, 6.53], [-0.0, 4.41, 6.5], [0.01, 4.42, 9.62], [-2.2, 2.21, 9.62], [-2.21, 2.21, 12.74], [-0.0, 4.41, 12.74], [-0.0, 4.41, 15.86], [-2.21, 2.21, 15.86], [-2.21, 2.2, 18.93], [-0.01, 4.4, 19.06], [0.04, 4.39, 22.1], [-2.27, 2.28, 22.37], [1.96, 5.43, 33.82], [0.46, 3.93, 31.06], [-0.2, 6.03, 28.15], [0.37, 3.96, 25.76], [-5.1, 3.67, 33.82], [-2.19, 6.58, 31.06], [-7.16, 4.17, 28.15], [-2.13, 6.63, 25.08], [-1.57, 4.55, 33.82], [-3.07, 3.05, 31.06], [-3.66, 5.11, 27.93], [-2.95, 2.9, 25.15], [1.08, 1.9, 33.82], [-0.42, 0.4, 31.06], [-1.14, 2.4, 28.22], [-0.4, 0.32, 25.75], [-4.21, 7.2, 33.82], [-5.72, 5.7, 31.06], [2.46, 3.22, 28.23], [-5.86, 5.82, 25.16]], "relaxed_positions_A": [[-2.21, 6.62, 6.53], [-4.42, 4.41, 6.5], [-4.41, 4.42, 9.62], [-2.2, 6.62, 9.62], [-2.21, 6.62, 12.74], [-4.41, 4.41, 12.74], [-4.41, 4.41, 15.86], [-2.21, 6.62, 15.86], [-2.19, 6.62, 19.0], [-4.4, 4.41, 18.9], [-4.36, 4.43, 21.92], [-2.16, 6.63, 22.18], [2.21, 2.21, 6.53], [-0.0, 0.0, 6.5], [-8.82, 4.42, 9.62], [2.21, 2.21, 9.62], [2.21, 2.21, 12.74], [0.0, 0.0, 12.74], [0.0, 0.0, 15.86], [2.21, 2.21, 15.86], [-6.61, 6.62, 18.98], [4.42, 4.41, 19.0], [-8.87, 4.48, 22.15], [-6.48, 6.51, 22.12], [-2.21, 2.21, 6.53], [-0.0, 4.41, 6.5], [0.01, 4.42, 9.62], [-2.2, 2.21, 9.62], [-2.21, 2.21, 12.74], [0.0, 4.41, 12.74], [0.0, 4.41, 15.86], [-2.21, 2.21, 15.86], [-2.19, 2.2, 18.98], [0.01, 4.41, 19.0], [0.1, 4.34, 22.14], [-2.27, 2.31, 22.1], [1.89, 5.39, 34.02], [0.38, 3.89, 31.26], [-0.25, 6.04, 28.37], [0.35, 3.96, 25.93], [-5.17, 3.63, 34.02], [-2.27, 6.54, 31.26], [-7.17, 4.13, 28.38], [-2.08, 6.7, 25.11], [-1.64, 4.51, 34.02], [-3.15, 3.01, 31.26], [-3.72, 5.08, 28.01], [-2.87, 2.79, 25.16], [1.0, 1.86, 34.02], [-0.5, 0.36, 31.26], [-1.22, 2.38, 28.42], [-0.39, 0.3, 25.94], [-4.29, 7.16, 34.02], [-5.8, 5.66, 31.26], [2.41, 3.16, 28.43], [-5.97, 5.94, 25.14]], "largest_force_eV_per_A": 0.079}, "run_times": ["structure search with the learned potential PET-MAD and D3 (56 atoms): 52 s on 16 vCPUs (Intel Xeon).", "r²SCAN+rVV10 potentials and edges of a bulk crystal in our DFT code (2 atoms): 8 s on 16 vCPUs (AMD EPYC).", "HSE06 band edges of a bulk crystal in our DFT code (2 atoms): 7 s on 16 vCPUs (AMD EPYC).", "r²SCAN+rVV10 relaxation of a slab in our DFT code, 2 runs (20 to 56 atoms): 98 to 1,500 s each on 16 vCPUs (Intel Xeon).", "r²SCAN+rVV10 single point of a slab in our DFT code, 2 runs (20 to 56 atoms): 62 to 452 s each on 16 vCPUs (Intel Xeon).", "r²SCAN+rVV10 relaxation of a slab in our DFT code (36 atoms): 36 s on 16 vCPUs (Intel Xeon).", "r²SCAN+rVV10 single point of a slab in our DFT code (36 atoms): 43 s on 16 vCPUs (Intel Xeon)."]}